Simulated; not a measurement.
{"formula": "Hf6Si2P", "space_group": "P-62m", "property": "orbital make-up of the electronic states", "method": {"name": "r²SCAN, with Löwdin's projections of the states", "program": "our DFT code", "known_error": "In our tests on 61 crystals, our DFT code and VASP agreed within 0.05 eV on a centre and 1 point on a share nine times in ten, but another choice of orbitals often changes a share by 10 to 60% of itself, and typically moves a centre by 0.1 eV, or by 0.3 for an early metal's d and 0.7 for a metal's p."}, "notes": ["Our DFT code projects the states on free atoms' orbitals, made orthogonal by Löwdin's method, and our own script averages over energy, so counts and shares are approximate.", "A shell's centre is the mean energy of the middle 80% of its filled states, over all its element's atoms, and its marks are the means around their 10% and 90% points. Its count includes its share of the bonds, so a formally empty shell has one too.", "Energies are from the Fermi level, and states are counted down to −17 eV. A shell may have gaps between its marks, so its centre is a mean and needn't be a level. Weight in a distant band can pull a mark far out, and the centre too.", "Densities of states are of both spins, and are converged to about 5%, except beside narrow peaks and in dips. Those at the Fermi level are averaged over about 0.1 eV, so beside a steep edge they take in its tail.", "The rest of the states lies in shells that aren't named, such as most elements' outer s, or in no orbital, as between the atoms. Most metals' empty p shells aren't projected on, so their neighbours' counts and shares take in part of that weight.", "These states are calculated without spin–orbit coupling, which would split Hf 5d."], "structure": {"cell": {"a": 7.202, "c": 3.695}, "sites": [["Hf", "3f", 0.2545, 0, 0], ["Hf", "3g", 0.5959, 0, 0.5], ["Si", "2c", "1/3", "2/3", 0], ["P", "1b", 0, 0, 0.5]], "relaxed_in": "r²SCAN", "starting_structure": "a guess, made by putting other elements into a structure that a learned potential had relaxed, and scaling its cell"}, "values": {"filled_shells": {"Hf 5d": {"electrons_per_atom": 3.2, "centre_eV": -2.19, "lower_mark_eV": -6.3, "upper_mark_eV": -0.6}, "Si 3p": {"electrons_per_atom": 3.0, "centre_eV": -3.13, "lower_mark_eV": -5.2, "upper_mark_eV": -1.3}, "P 3p": {"electrons_per_atom": 3.6, "centre_eV": -4.79, "lower_mark_eV": -6.1, "upper_mark_eV": -2.7}}, "states_at_the_fermi_level_per_eV_per_atom": 0.22, "mean_states_per_eV_per_atom_in_ranges_from_the_fermi_level": {"−1.5 to 0 eV": 0.78, "−0.3 to 0 eV": 0.29, "0 to 0.3 eV": 0.25, "0 to 1.5 eV": 0.6}, "shares_at_the_fermi_level_percent": {"Hf 5d": 84, "Si 3p": 8, "P 3p": 1, "the rest": 6}, "states_at_the_fermi_level_per_eV_per_atom_of_its_element": {"Hf 5d": 0.28, "Si 3p": 0.081, "P 3p": 0.02}}, "ground_state": {"method": "r²SCAN", "program": "our DFT code", "energy_above_hull_meV_per_atom": 40, "magnetic_order": "none"}, "notes_on_the_results": {"notes": ["Within 1.5 eV of the Fermi level the density of states, per eV and atom and averaged over about 0.1 eV, is highest (1.35) at −1.20 eV. It stays above half of that from −1.73 to −0.58 eV, which reaches beyond those 1.5 eV. Within 1.5 eV of the Fermi level it is lowest (0.21) at +0.05 eV."]}, "run_times": {"this_property": ["Our DFT code, r²SCAN single point with density of states (9 atoms, 360 k-points, 2,178-point k-mesh for the density of states): 27 s on 16 vCPUs (AMD EPYC)."]}}